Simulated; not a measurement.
{"material": "Cmc2₁ MoP₂(010) on R-3m KYS₂(0001)", "family": "metals on semiconductors and insulators", "design": {"substrate": "KYS2", "film": "MoP2", "fit": 1}, "method": "One abrupt interface between two stoichiometric slabs in vacuum, at 0 K, with the film strained to the substrate. Indices are on the axes of each space group's standard setting. Each crystal was relaxed beforehand in r²SCAN+rVV10 in VASP. The learned potential PET-MAD ranked its faces and endings, and with D3 chose the arrangement, and but for magnetic metals and some other magnets set the film's thinning and inner displacements and each slab's far face, which DFT holds as they are. r²SCAN+rVV10 in our DFT code (PAW, 480 eV, dipole correction) relaxed up to 6 Å on each side of the interface, and the same atoms of each slab alone, for up to three pairs of endings. The values are those of the pair with the highest work of separation less the cost of its two cuts, which is the potential's less what the bare slabs gain in DFT. Band edges are those of the unstrained bulk crystals in HSE06, plus any spin–orbit shift from r²SCAN in VASP, lined up by the atoms' potentials in each slab's middle, and followed to the interface along any field there.", "check_against_measurements": {"summary": "The barriers were compared with published measurements on 249 pairs, whatever face was measured and with a pair's two barriers related by its measured gap, and were 0.45 eV off for electrons and 0.53 for holes (root mean square), with the largest misses on wide gaps. Their differences between two substrates under one metal beat predicting none, though for electrons only narrowly without the gaps of over 5 eV, but those between two metals on one substrate didn't: they were 0.44 eV off against 0.38, though 70% of those measured at 0.2 eV or more had the right sign. The works were compared with those of 62 pairs, mostly from liquid drops on ceramics or glass and then raised by 28% (the median by which the solid metals' calculated surface energies exceed their liquids' measured surface tensions), and were 0.76 J/m² too high on average, most of all on nitrides, SiC and diamond, and their differences were worse than predicting none (1.04 against 0.54 J/m²). The dipole is unchecked. Where two metals' barriers were calculated to differ by 0.65 eV or more, the measured difference was typically a third of that, so a ranking of metals is the calculation's, and may not hold in real contacts. The 25 electron barriers that were calculated at 0.6 eV or less, with 1.5 eV or more for holes, were 0.5 eV too low on average. About a fifth of the library was added after this comparison: most of its magnets, ordered alloys and semimetals, every crystal of over 24 atoms, and those with Pr, Nd or a noble gas. Eleven electron barriers with those metals, seven of them Cr's, were then 0.77 eV off, or 0.43 without Cr on BN, which was 2.2 eV too low. Three more were stopped unfinished.", "properties": {"electron barrier": {"bar": "missed, with an error in a change of substrate of 0.63 eV, against a bar of 0.40 and 1.31 for predicting no change", "least_change_taken_as_resolved": "0.65 eV"}, "hole barrier": {"bar": "missed, with an error in a change of substrate of 0.80 eV, against a bar of 0.40 and 1.71 for predicting no change", "least_change_taken_as_resolved": "0.8 eV"}}, "failed": {"a barrier's change between two metals on one substrate": "an error of 0.44 eV, against a bar of 0.40 and 0.38 for predicting no change", "work of separation": "an error in a change of 1.04 J/m², against a bar of 0.45 and 0.54 for predicting no change"}}, "known_limit": "Against measurements of liquid metals on crystals with a gap, this method's works of separation did worse than predicting no change. They are those of ideal, clean faces, and can be many times the measured ones, above all on diamond, SiC and nitrides. Our DFT code often warns that a k-mesh, which is shifted off Γ, lacks the crystal's symmetry. For 107 bulk crystals with that warning, the HSE06 gaps were within 0.1 eV of VASP's. Its effect on the slabs is untested.", "warnings": ["Nothing tests how far the two crystals would react in time, or whether this interface could be grown. Other faces, endings or oxygen contents can give very different values."], "caution": "Some of these results are doubtful; see the notes after them.", "substrate": {"formula": "KYS2", "space_group": "R-3m", "lattice_lengths_A": [4.027, 4.027, 21.817], "face": "(0001)", "cells_in_the_ending": 2, "outer_planes_before_relaxing": "K, S₂ at 2.2 Å", "on_the_relaxed_bare_face": "each element's outermost atom lies at a depth of 0.0 Å for K, 1.8 Å for S and 3.3 Å for Y", "hse06_gap_eV": 3.25, "r2scan_rvv10_gap_without_spin_orbit_coupling_eV": 2.68, "spin_orbit_coupling_included": true, "bare_ionisation_energy_eV": 2.45, "bare_electron_affinity_eV": -0.8}, "film": {"formula": "MoP2", "space_group": "Cmc2_1", "lattice_lengths_A": [3.156, 11.183, 4.99], "face": "(010)", "cells_in_the_ending": 1, "outer_planes_before_relaxing": "P, MoP at 1.3 Å", "on_the_relaxed_bare_face": "each element's outermost atom lies at a depth of 0.0 Å for P and 1.3 Å for Mo", "note": "The lattice lengths are the unstrained crystal's, and the bare levels the strained film's.", "bare_work_function_eV": 4.93}, "fit": "7 cells of MoP₂(010) on 8 of KYS₂(0001), with [10-2] along [1-540], in 112.3 Å² and 222 atoms; the film is strained by +3.1% and −1.2% in the plane and −0.2% along its normal", "values": {"electron_barrier_eV": 2.94, "hole_barrier_eV": 0.32, "work_of_separation_J_per_m2": 0.31, "shortest_distance_across_A": 3.14, "interface_dipole_eV": 2.8}, "standard_errors": {"electron_barrier_eV": 0.2, "hole_barrier_eV": 0.2, "interface_dipole_eV": 0.2}, "definitions": {"electron_barrier_eV": "The substrate's conduction edge less the Fermi level.", "hole_barrier_eV": "The Fermi level less the substrate's valence edge.", "work_of_separation_J_per_m2": "The energy to part the interface into two relaxed slabs, with the film still strained.", "shortest_distance_across_A": "The shortest distance between an atom of the substrate and one of the film.", "interface_dipole_eV": "How far joining raises the film's levels against the substrate's, from where a common vacuum level puts them.", "standard_errors": "Rough allowances for tied endings, a field in a slab, charge in r²SCAN's bands or a semimetal's gap on the k-mesh. They aren't statistical, and leave out the method's own error."}, "search": ["the learned potential PET-MAD, with D3's dispersion, relaxed 32 placings, and has a work of separation of 0.59 J/m² for this one", "KYS₂(0001) is made neutral by a partly filled outer plane, and ends, before relaxing and in 2 cells of its face, in K, S₂ at 2.2 Å", "MoP₂ ends, before relaxing and in one cell of its face, in P, MoP at 1.3 Å"], "other_endings": [], "bonding": "shortest distance across 3.14 Å (P–K, the film's atom first); contacts within 1.17 times their covalent radii and 0.7 Å of both atoms' shortest: P–K 4.5 per nm² at 3.14–3.56 Å, Mo–K 0.9 per nm² at 4.14 Å", "structure": {"cell_A": [[-10.066, 3.487, 0.0], [-2.013, -10.461, 0.0], [0.0, 0.0, 53.76]], "symbols": "K S S Y Y S S K K S S Y Y S S K K S S Y Y S S K K S S Y Y S S K K S S Y Y S S K K S S Y Y S S K K S S Y Y S S K K S S Y Y S S K K S S Y Y S S K K S S Y Y S S K K S S Y Y S S K K S S Y Y S S K P Mo P P Mo P P Mo P P Mo P P Mo P P Mo P P Mo P P Mo P P Mo P P Mo P P Mo P P Mo P P Mo P P Mo P P Mo P P Mo P P Mo P P Mo P P Mo P P Mo P P Mo P P Mo P P Mo P P Mo P P Mo P P Mo P P Mo P P Mo P P Mo P P Mo P P Mo P P Mo P P Mo P P Mo P P Mo P P Mo P P Mo P P Mo P P Mo P P Mo P P Mo P P Mo P", "substrate_atoms": 96, "positions_from_the_learned_potential_A": [[-8.08, -6.99, 7.06], [-8.05, 2.33, 8.94], [-8.06, -4.65, 8.9], [-6.02, -5.81, 10.38], [-10.09, -5.82, 10.43], [-8.04, -6.96, 11.89], [-6.06, -3.5, 11.9], [-8.05, -4.65, 14.03], [-8.05, 2.32, 14.03], [-10.07, -5.81, 16.18], [-6.04, -5.81, 16.18], [-10.07, 3.49, 17.66], [-8.05, -6.97, 17.66], [-8.05, -4.65, 19.15], [-8.05, 2.32, 19.15], [-6.04, -5.81, 21.3], [-10.07, -5.81, 21.3], [-8.08, -6.98, 23.35], [-12.07, -6.96, 23.37], [-8.08, 2.31, 24.94], [-8.04, -4.64, 24.86], [-6.02, -5.81, 26.26], [-10.04, -5.81, 26.36], [-7.88, -6.87, 28.29], [-4.05, -0.02, 7.06], [-6.03, -1.16, 8.94], [-6.05, -8.14, 8.9], [-4.01, -9.29, 10.38], [-6.06, 1.15, 10.43], [-4.01, 0.01, 11.89], [-4.04, -6.98, 11.9], [-6.04, -8.14, 14.03], [-6.04, -1.16, 14.03], [-6.04, 1.16, 16.18], [-4.03, -9.3, 16.18], [-8.05, -0.0, 17.66], [-4.03, -0.0, 17.66], [-6.04, -8.14, 19.15], [-6.04, -1.16, 19.15], [-4.03, -9.3, 21.3], [-6.04, 1.16, 21.3], [-4.04, -0.01, 23.35], [-8.05, 0.01, 23.37], [-6.07, -1.18, 24.91], [-6.02, -8.14, 24.86], [-4.07, -9.31, 26.34], [-6.04, 1.19, 26.33], [-4.19, -0.11, 28.3], [-10.09, -3.5, 7.06], [-2.01, -8.13, 8.94], [-10.08, -1.17, 8.9], [-8.04, -2.32, 10.38], [-2.03, -5.82, 10.43], [-10.05, -3.48, 11.89], [-8.07, -0.01, 11.9], [-10.07, -1.16, 14.03], [-2.01, -8.14, 14.03], [-2.01, -5.81, 16.18], [-8.05, -2.32, 16.18], [-4.03, -6.97, 17.66], [-10.07, -3.49, 17.66], [-10.07, -1.16, 19.15], [-2.01, -8.14, 19.15], [-8.05, -2.32, 21.3], [-2.01, -5.81, 21.3], [-10.09, -3.5, 23.37], [-4.0, -6.98, 23.36], [-2.04, -8.15, 24.96], [-10.05, -1.16, 24.9], [-8.06, -2.34, 26.32], [-2.0, -5.79, 26.38], [-10.06, -3.53, 28.4], [-2.04, -3.5, 7.06], [-4.02, -4.64, 8.94], [-2.02, -1.17, 8.9], [-10.05, 1.17, 10.38], [-4.05, -2.34, 10.43], [-2.0, -3.48, 11.89], [-0.02, -0.01, 11.9], [-2.01, -1.16, 14.03], [-4.03, -4.65, 14.03], [-4.03, -2.32, 16.18], [-10.07, 1.16, 16.18], [-6.04, -3.49, 17.66], [-2.01, -3.49, 17.66], [-2.01, -1.16, 19.15], [-4.03, -4.65, 19.15], [-10.07, 1.16, 21.3], [-4.03, -2.32, 21.3], [-2.01, -3.49, 23.35], [-6.03, -3.48, 23.35], [-4.02, -4.66, 24.91], [-2.0, -1.16, 24.88], [-10.09, 1.16, 26.33], [-4.01, -2.34, 26.33], [-2.01, -3.44, 28.46], [-4.99, -6.47, 46.7], [-5.06, -4.38, 45.36], [-3.59, -7.45, 45.31], [-5.6, -5.97, 43.65], [-3.06, -5.86, 43.41], [-2.89, -8.02, 42.22], [-3.88, -5.3, 41.12], [-6.09, -5.62, 39.93], [-2.59, -6.22, 39.65], [-6.62, -7.21, 38.12], [-4.08, -7.11, 37.84], [-1.87, -6.79, 36.65], [-4.91, -6.53, 35.55], [-5.08, -4.37, 34.35], [-3.58, -7.46, 34.13], [-5.6, -5.95, 32.45], [-5.05, -8.36, 32.42], [-2.97, -7.97, 31.07], [-9.01, -3.48, 46.7], [-9.09, -1.39, 45.36], [-7.61, -4.46, 45.31], [-9.63, -2.98, 43.65], [-7.09, -2.88, 43.41], [-6.92, -5.03, 42.22], [-7.91, -2.31, 41.12], [-10.12, -2.63, 39.93], [-6.62, -3.23, 39.65], [-10.64, -4.23, 38.12], [-8.1, -4.12, 37.84], [-5.89, -3.8, 36.65], [-8.93, -3.54, 35.55], [-9.1, -1.39, 34.36], [-7.61, -4.47, 34.13], [-9.61, -2.97, 32.46], [-9.08, -5.38, 32.42], [-7.01, -4.98, 31.07], [-4.99, 1.5, 46.7], [-7.08, -6.87, 45.36], [-3.59, 0.52, 45.31], [-7.61, -8.46, 43.65], [-5.07, -8.36, 43.41], [-2.89, -0.05, 42.22], [-5.89, -7.79, 41.12], [-8.11, -8.11, 39.93], [-4.6, -8.71, 39.65], [-6.62, 0.76, 38.12], [-4.08, 0.86, 37.84], [-3.88, -9.28, 36.65], [-4.91, 1.44, 35.56], [-7.09, -6.86, 34.36], [-3.58, 0.51, 34.14], [-7.61, -8.46, 32.48], [-5.05, -0.4, 32.42], [-2.94, 0.0, 31.12], [-11.03, -5.97, 46.7], [-11.1, -3.88, 45.36], [-9.63, -6.95, 45.31], [-11.64, -5.47, 43.65], [-9.1, -5.37, 43.41], [-8.93, -7.52, 42.22], [-9.92, -4.8, 41.12], [-2.07, -8.61, 39.93], [-8.63, -5.72, 39.65], [-2.59, -10.2, 38.12], [-10.12, -6.61, 37.84], [-7.91, -6.29, 36.65], [-10.95, -6.03, 35.56], [-11.11, -3.87, 34.36], [-9.62, -6.97, 34.14], [-11.64, -5.46, 32.46], [-9.09, 2.59, 32.43], [-9.04, -7.5, 31.11], [-7.0, -0.99, 46.7], [-7.08, 1.1, 45.36], [-5.6, -1.97, 45.31], [-7.61, -0.49, 43.65], [-5.07, -0.39, 43.41], [-4.9, -2.54, 42.22], [-5.89, 0.18, 41.12], [-8.11, -0.14, 39.93], [-4.6, -0.74, 39.65], [-8.63, -1.73, 38.12], [-6.09, -1.63, 37.84], [-3.88, -1.31, 36.65], [-6.92, -1.05, 35.55], [-7.09, 1.1, 34.36], [-5.6, -1.98, 34.13], [-7.61, -0.48, 32.46], [-7.06, -2.89, 32.41], [-4.98, -2.48, 31.06], [-0.96, -1.49, 46.7], [-3.05, -9.86, 45.36], [-9.63, 1.02, 45.31], [-1.57, -0.98, 43.65], [-9.1, 2.6, 43.41], [-8.93, 0.45, 42.22], [-9.92, 3.17, 41.12], [-2.07, -0.64, 39.93], [-8.63, 2.25, 39.65], [-2.59, -2.23, 38.12], [-10.12, 1.36, 37.84], [-7.91, 1.68, 36.65], [-0.88, -1.55, 35.56], [-3.06, -9.85, 34.37], [-9.62, 1.0, 34.15], [-1.56, -0.99, 32.49], [-1.03, -3.38, 32.43], [-9.03, 0.51, 31.08], [-2.97, -3.98, 46.7], [-3.05, -1.89, 45.36], [-1.57, -4.96, 45.31], [-3.59, -3.47, 43.65], [-1.05, -3.37, 43.41], [-10.94, -2.04, 42.22], [-1.87, -2.81, 41.12], [-4.08, -3.13, 39.93], [-10.64, -0.24, 39.65], [-4.6, -4.72, 38.12], [-2.06, -4.62, 37.84], [-9.92, -0.81, 36.65], [-2.9, -4.04, 35.55], [-3.06, -1.88, 34.36], [-1.57, -4.98, 34.14], [-3.58, -3.46, 32.46], [-3.05, -5.88, 32.42], [-11.04, -1.98, 31.09]], "relaxed_positions_A": [[-8.08, -6.99, 7.06], [-8.05, 2.33, 8.94], [-8.06, -4.65, 8.9], [-6.02, -5.81, 10.38], [-10.09, -5.82, 10.43], [-8.04, -6.96, 11.89], [-6.06, -3.5, 11.9], [-8.05, -4.65, 14.03], [-8.05, 2.32, 14.03], [-10.07, -5.81, 16.18], [-6.04, -5.81, 16.18], [-10.07, 3.49, 17.66], [-8.05, -6.97, 17.66], [-8.05, -4.65, 19.15], [-8.05, 2.32, 19.15], [-6.04, -5.81, 21.3], [-10.07, -5.81, 21.3], [-8.07, -6.98, 23.42], [-12.07, -6.96, 23.44], [-8.08, 2.31, 24.96], [-8.04, -4.64, 24.9], [-6.02, -5.81, 26.32], [-10.04, -5.81, 26.4], [-7.91, -6.91, 28.29], [-4.05, -0.02, 7.06], [-6.03, -1.16, 8.94], [-6.05, -8.14, 8.9], [-4.01, -9.29, 10.38], [-6.06, 1.15, 10.43], [-4.01, 0.01, 11.89], [-4.04, -6.98, 11.9], [-6.04, -8.14, 14.03], [-6.04, -1.16, 14.03], [-6.04, 1.16, 16.18], [-4.03, -9.3, 16.18], [-8.05, 0.0, 17.66], [-4.03, 0.0, 17.66], [-6.04, -8.14, 19.15], [-6.04, -1.16, 19.15], [-4.03, -9.3, 21.3], [-6.04, 1.16, 21.3], [-4.04, -0.01, 23.42], [-8.05, 0.0, 23.43], [-6.07, -1.18, 24.94], [-6.03, -8.14, 24.89], [-4.07, -9.32, 26.39], [-6.04, 1.17, 26.37], [-4.17, -0.08, 28.29], [-10.09, -3.5, 7.06], [-2.01, -8.13, 8.94], [-10.08, -1.17, 8.9], [-8.04, -2.32, 10.38], [-2.03, -5.82, 10.43], [-10.05, -3.48, 11.89], [-8.07, -0.01, 11.9], [-10.07, -1.16, 14.03], [-2.01, -8.14, 14.03], [-2.01, -5.81, 16.18], [-8.05, -2.32, 16.18], [-4.03, -6.97, 17.66], [-10.07, -3.49, 17.66], [-10.07, -1.16, 19.15], [-2.01, -8.14, 19.15], [-8.05, -2.32, 21.3], [-2.01, -5.81, 21.3], [-10.09, -3.5, 23.44], [-4.0, -6.98, 23.42], [-2.04, -8.15, 24.99], [-10.05, -1.16, 24.93], [-8.06, -2.34, 26.38], [-2.0, -5.8, 26.42], [-10.06, -3.52, 28.38], [-2.04, -3.5, 7.06], [-4.02, -4.64, 8.94], [-2.02, -1.17, 8.9], [-10.05, 1.17, 10.38], [-4.05, -2.34, 10.43], [-2.0, -3.48, 11.89], [-0.02, -0.01, 11.9], [-2.01, -1.16, 14.03], [-4.03, -4.65, 14.03], [-4.03, -2.32, 16.18], [-10.07, 1.16, 16.18], [-6.04, -3.49, 17.66], [-2.01, -3.49, 17.66], [-2.01, -1.16, 19.15], [-4.03, -4.65, 19.15], [-10.07, 1.16, 21.3], [-4.03, -2.32, 21.3], [-2.01, -3.49, 23.42], [-6.03, -3.48, 23.41], [-4.02, -4.66, 24.93], [-2.0, -1.16, 24.92], [-10.09, 1.15, 26.39], [-4.02, -2.34, 26.37], [-2.03, -3.46, 28.42], [-4.98, -6.46, 46.76], [-5.06, -4.37, 45.42], [-3.58, -7.44, 45.38], [-5.59, -5.96, 43.71], [-3.05, -5.86, 43.48], [-2.88, -8.01, 42.28], [-3.87, -5.29, 41.18], [-6.08, -5.61, 39.99], [-2.58, -6.21, 39.71], [-6.61, -7.21, 38.18], [-4.07, -7.11, 37.9], [-1.86, -6.78, 36.72], [-4.9, -6.52, 35.62], [-5.08, -4.36, 34.39], [-3.6, -7.45, 34.19], [-5.61, -5.95, 32.56], [-5.04, -8.36, 32.42], [-2.96, -7.98, 31.13], [-9.0, -3.47, 46.76], [-9.08, -1.38, 45.42], [-7.6, -4.45, 45.38], [-9.62, -2.97, 43.71], [-7.08, -2.87, 43.48], [-6.91, -5.02, 42.28], [-7.9, -2.3, 41.18], [-10.11, -2.62, 39.99], [-6.61, -3.22, 39.71], [-10.63, -4.22, 38.18], [-8.1, -4.12, 37.9], [-5.88, -3.8, 36.72], [-8.93, -3.53, 35.62], [-9.11, -1.37, 34.39], [-7.62, -4.46, 34.18], [-9.63, -2.97, 32.57], [-9.08, -5.38, 32.42], [-7.0, -5.0, 31.13], [-4.98, 1.51, 46.76], [-7.07, -6.86, 45.42], [-3.58, 0.53, 45.38], [-7.61, -8.45, 43.71], [-5.07, -8.35, 43.48], [-2.88, -0.04, 42.28], [-5.88, -7.78, 41.18], [-8.1, -8.1, 39.99], [-4.59, -8.7, 39.71], [-6.61, 0.76, 38.18], [-4.07, 0.86, 37.9], [-3.87, -9.28, 36.72], [-4.9, 1.45, 35.62], [-7.09, -6.85, 34.39], [-3.59, 0.52, 34.19], [-7.6, -8.45, 32.58], [-5.05, -0.4, 32.43], [-2.94, -0.03, 31.18], [-11.02, -5.96, 46.76], [-11.1, -3.87, 45.42], [-9.62, -6.94, 45.38], [-11.63, -5.46, 43.71], [-9.09, -5.36, 43.48], [-8.92, -7.52, 42.28], [-9.91, -4.79, 41.18], [-2.06, -8.6, 39.99], [-8.62, -5.71, 39.71], [-2.58, -10.2, 38.18], [-10.11, -6.61, 37.9], [-7.9, -6.29, 36.72], [-10.94, -6.02, 35.62], [-11.12, -3.86, 34.39], [-9.64, -6.95, 34.19], [-11.65, -5.45, 32.56], [-9.09, 2.59, 32.43], [-9.02, -7.51, 31.18], [-6.99, -0.98, 46.76], [-7.07, 1.11, 45.42], [-5.59, -1.96, 45.38], [-7.61, -0.48, 43.71], [-5.07, -0.38, 43.48], [-4.9, -2.53, 42.28], [-5.88, 0.19, 41.18], [-8.1, -0.13, 39.99], [-4.59, -0.73, 39.71], [-8.62, -1.73, 38.18], [-6.08, -1.63, 37.9], [-3.87, -1.31, 36.72], [-6.92, -1.04, 35.62], [-7.09, 1.12, 34.4], [-5.61, -1.97, 34.19], [-7.62, -0.47, 32.56], [-7.06, -2.89, 32.41], [-4.97, -2.5, 31.11], [-0.95, -1.48, 46.76], [-3.04, -9.85, 45.42], [-9.62, 1.03, 45.38], [-1.57, -0.98, 43.71], [-9.09, 2.61, 43.48], [-8.92, 0.46, 42.28], [-9.91, 3.18, 41.18], [-2.06, -0.63, 39.99], [-8.62, 2.26, 39.71], [-2.58, -2.23, 38.18], [-10.11, 1.36, 37.9], [-7.9, 1.68, 36.72], [-0.88, -1.54, 35.62], [-3.07, -9.84, 34.4], [-9.63, 1.02, 34.2], [-1.57, -0.98, 32.6], [-1.03, -3.38, 32.44], [-9.02, 0.48, 31.13], [-2.96, -3.97, 46.76], [-3.04, -1.88, 45.42], [-1.56, -4.95, 45.38], [-3.58, -3.47, 43.71], [-1.04, -3.37, 43.48], [-10.94, -2.04, 42.28], [-1.86, -2.8, 41.18], [-4.07, -3.12, 39.99], [-10.63, -0.23, 39.71], [-4.59, -4.72, 38.18], [-2.06, -4.62, 37.9], [-9.91, -0.81, 36.72], [-2.89, -4.03, 35.62], [-3.07, -1.87, 34.4], [-1.59, -4.96, 34.19], [-3.59, -3.45, 32.56], [-3.04, -5.87, 32.42], [-11.02, -2.0, 31.15]], "largest_force_eV_per_A": 0.028}, "notes_on_the_results": {"warnings": ["KYS₂'s bare levels, and so the dipole, are those of its partly filled plane, and may be far from a real surface's. So may the line-up, where the crystals hardly bond.", "The Fermi level has reached r²SCAN's own valence band, whose carriers hold it back, so the barriers are less sure. The edges are read just behind the relaxed atoms."]}, "run_times": ["structure search with the learned potential PET-MAD and D3 (222 atoms): 273 s on 16 vCPUs (AMD EPYC).", "r²SCAN+rVV10 potentials and edges of a bulk crystal in our DFT code (4 atoms): 8 s on 16 vCPUs (Intel Xeon).", "HSE06 band edges of a bulk crystal in our DFT code (4 atoms): 9 s on 16 vCPUs (AMD EPYC).", "r²SCAN+rVV10 relaxation of a slab in our DFT code, 3 runs (96 to 222 atoms): 141 to 1,387 s each on 16 vCPUs (Intel Xeon).", "r²SCAN+rVV10 single point of a slab in our DFT code (222 atoms): 725 s on 60 vCPUs (Intel Xeon).", "r²SCAN+rVV10 single point of a slab in our DFT code, 2 runs (96 to 126 atoms): 203 to 206 s each on 16 vCPUs (Intel Xeon)."]}